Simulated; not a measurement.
{"formula": "Gd2Ti4O11", "space_group": "C2/c", "property": "effective masses", "method": {"name": "r²SCAN without spin–orbit coupling or phonons, as the bare bands' conductivity masses, averaged over each edge's carriers at 300 K", "program": "The DFT code and BoltzTraP2 26.3.1", "known_error": "We have no test on magnets or on bands as narrow as its electrons' and holes', whose masses depend strongly on the functional, and whose real carriers often hop as small polarons."}, "notes": ["A carrier's mass is the harmonic mean over directions.", "The distance to the next band is the least at one k-point, among the states within 0.1 eV of the edge.", "Spin–orbit coupling on its heavy atoms can change the masses markedly.", "The moments are held in their order, which a real crystal may have lost at 300 K. Another order, even of nearly the same energy, can halve or double a heavy mass.", "Coordinates of k are in the reciprocal axes of the conventional cell.", "The remaining notes are on the crystal's structure and ground state.", "In a wide-gap oxide of Ti, V, Nb, Ta, Mo or W, the gap in r²SCAN is typically 0 to 15% below the measured edge of absorption, by our tests.", "r²SCAN can choose the wrong magnetic order, or give one to a crystal that really has none."], "caution": "The crystal's structure or ground state is in some doubt; see the notes after the results.", "values": {"electron_mass_mₑ": 9.3, "electron_masses_by_direction_mₑ": {"at 4° from c": 6.7, "along b": 7.5, "at 4° from the normal to the bc plane": 24}, "electron_density_of_states_mass_mₑ": 7.9, "effective_density_of_conduction_states_at_300_K_per_cm3": 5.6e+20, "conduction_bottom_at": "zone-boundary point k = (1, 0, 0)", "distance_to_the_next_conduction_band_of_its_spin_eV": 0.0, "hole_mass_mₑ": 6.3, "hole_masses_by_direction_mₑ": {"at 2° from c": 3.7, "along b": 8.3, "at 2° from the normal to the bc plane": 12}, "hole_density_of_states_mass_mₑ": 10, "effective_density_of_valence_states_at_300_K_per_cm3": 8.2e+20, "valence_top_at": "near k = (1, 0.25, 0)", "distance_to_the_next_valence_band_of_its_spin_eV": 0.0}, "structure": {"cell": {"a": 13.386, "b": 5.061, "c": 12.589, "beta": 108.85}, "sites": [["Gd", "8f", 0.1976, 0.0071, 0.0939], ["Ti", "8f", 0.0306, 0.4474, 0.9027], ["Ti", "8f", 0.1123, 0.0592, 0.3096], ["O", "4e", 0, 0.3472, 0.25], ["O", "8f", 0.0462, 0.1395, 0.6671], ["O", "8f", 0.0688, 0.347, 0.0564], ["O", "8f", 0.1401, 0.2748, 0.4416], ["O", "8f", 0.1607, 0.2325, 0.9025], ["O", "8f", 0.2212, 0.1764, 0.2757]], "relaxed_in": "r²SCAN", "starting_structure": "a guess, made by putting other elements into another crystal's structure, and relaxing or resizing it with learned potentials"}, "ground_state": {"method": "r²SCAN", "program": "dft", "energy_above_hull_meV_per_atom": 0, "magnetic_order": "antiferromagnetic", "kind_of_order_is_decided_in_this_method": false}, "notes_on_the_results": {"notes": ["The remaining notes are on the crystal's structure and ground state.", "The magnetic order is undecided, since the lowest states are too close to rank with confidence."]}, "run_times": {"this_property": ["r²SCAN single point with band energies, 11 runs (34 atoms, 120 k-points, spin-polarised): from 54 s (bands at 1 k-point) to 2.8 min (bands at 160 k-points) on 16 vCPUs (AMD EPYC), summing to 24 min.", "BoltzTraP2, band interpolation and Boltzmann transport (34 atoms, 42 bands, 574 irreducible k-points): 67 s on 4 vCPUs (Intel Xeon).", "Together these used 6.6 vCPU-hours."]}}